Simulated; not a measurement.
{"formula": "Bi3As", "space_group": "R3m", "property": "plasma frequency and Fermi velocity", "method": {"name": "r²SCAN+rVV10", "program": "The DFT code and BoltzTraP2 26.3.1", "known_error": "In our tests on 28 metals, its plasma frequencies missed the measured ones by 13% in the median and were mostly too high, most of all in the magnets Fe and FeSn, at 1.7 and 2.6 times the measured."}, "notes": ["BoltzTraP2 interpolated the bands from 11473 irreducible k-points. The sums over the Fermi surface are at 300 K, without spin–orbit coupling. The plasma frequency is Drude's, unscreened. All electrons are taken to have one mean free path λ, which isn't calculated. Correlations that make electrons heavier are left out."], "caution": "The crystal's structure or ground state is in some doubt; see the notes after the results.", "structure": {"cell": {"a": 4.342, "c": 23.261}, "sites": [["Bi", "3a", 0, 0, 0], ["Bi", "3a", 0, 0, 0.2251], ["Bi", "3a", 0, 0, 0.4853], ["As", "3a", 0, 0, 0.7253]], "relaxed_in": "r²SCAN+rVV10", "starting_structure": "a guess, made by putting other elements into another crystal's structure, and relaxing or resizing it with learned potentials"}, "values": {"plasma_frequency_eV": 1.76, "rms_fermi_velocity_1e5_m_per_s": 6.15, "resistivity_times_mean_free_path_1e-16_ohm_m2": 106, "lowest_plasma_frequency_eV": 1.68, "highest_plasma_frequency_eV": 1.8, "resistivity_times_mean_free_path_along_best_axis_1e-16_ohm_m2": 97.4, "resistivity_times_mean_free_path_along_worst_axis_1e-16_ohm_m2": 130}, "ground_state": {"method": "r²SCAN+rVV10", "program": "dft", "energy_above_hull_meV_per_atom": 38, "magnetic_order": "none"}, "notes_on_the_results": {"notes": ["The plasma frequency is 1.80 eV in the ab plane and 1.68 along c, with a root mean square of 1.76. On their own k-mesh, these sums have 0.10 states per eV and atom at the Fermi level.", "The resistivity times λ is 97.4 × 10⁻¹⁶ Ω m² in the ab plane and 130 along c, with a harmonic mean of 106.", "The remaining notes are on the crystal's structure and ground state.", "Learned potentials relaxed some other structures of this formula and put them higher, and DFT didn't calculate them, so one may still be lower."]}, "run_times": {"this_property": ["r²SCAN+rVV10 single point with band energies, 2 runs (4 atoms, 392 k-points): 13 s (bands at 66 k-points) and 20 s (bands at 169 k-points) on 4 vCPUs (AMD EPYC).", "r²SCAN+rVV10 single point with band energies, 11 runs (4 atoms, 392 k-points): from 8 s (bands at 320 k-points) to 48 s (bands at 3,825 k-points) on 16 vCPUs (AMD EPYC), summing to 4.4 min.", "BoltzTraP2, band interpolation and Boltzmann transport, 4 runs (4 atoms): from 6 s (2 bands, 169 irreducible k-points) to 14 s (3 bands, 1,248 irreducible k-points) on 4 vCPUs (AMD EPYC), summing to 35 s.", "BoltzTraP2, band interpolation and Boltzmann transport, 2 runs (4 atoms, 3 bands): 1.7 min (3,818 irreducible k-points) and 8.8 min (11,473 irreducible k-points) on 32 vCPUs (AMD EPYC).", "Together these used 6.9 vCPU-hours."]}}